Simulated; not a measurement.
{"formula": "In2SiSe3", "space_group": "P-1", "property": "effective masses", "method": {"name": "r²SCAN+rVV10 without spin–orbit coupling or phonons, as the bare bands' conductivity masses, averaged over each edge's carriers at 300 K", "program": "The DFT code and BoltzTraP2 26.3.1", "known_error": "In our tests against HSE06 with spin–orbit coupling, r²SCAN's mean masses were 8% off for the electrons of 12 semiconductors and 13% off for the holes of nine, which were mostly too light."}, "notes": ["A carrier's mass is the harmonic mean over directions.", "The distance to the next band is the least at one k-point, among the states within 0.1 eV of the edge.", "Coordinates of k are in the reciprocal axes of the conventional cell."], "caution": "The crystal's structure or ground state is in some doubt; see the notes after the results.", "values": {"electron_mass_mₑ": 0.56, "electron_masses_by_direction_mₑ": {"at 10° from [111]": 0.33, "at 25° from b": 0.64, "at 20° from [1−1−1]": 1.4}, "electron_density_of_states_mass_mₑ": 1.1, "effective_density_of_conduction_states_at_300_K_per_cm3": 3.1e+19, "conduction_bottom_at": "near k = (0.35, −0.58, 0.25)", "distance_to_the_next_conduction_band_eV": 0.2, "hole_mass_mₑ": 0.4, "hole_masses_by_direction_mₑ": {"at 17° from b": 0.25, "at 20° from [111]": 0.34, "at 26° from [10−1]": 1.9}, "hole_density_of_states_mass_mₑ": 0.69, "effective_density_of_valence_states_at_300_K_per_cm3": 1.4e+19, "valence_top_at": "zone-boundary point k = (0.5, −0.5, 0)", "distance_to_the_next_valence_band_eV": 0.66}, "structure": {"cell": {"a": 6.634, "b": 6.915, "c": 8.846, "alpha": 108.19, "beta": 94, "gamma": 117.41}, "sites": [["In", "2i", 0.0969, 0.3613, 0.1745], ["In", "2i", 0.3777, 0.263, 0.5645], ["Si", "2i", 0.4561, 0.0332, 0.1708], ["Se", "2i", 0.1023, 0.9493, 0.2184], ["Se", "2i", 0.2632, 0.8162, 0.6001], ["Se", "2i", 0.4302, 0.711, 0.966]], "relaxed_in": "r²SCAN+rVV10", "starting_structure": "a guess, made by putting other elements into another crystal's structure, and relaxing or resizing it with learned potentials"}, "ground_state": {"method": "r²SCAN+rVV10", "program": "dft", "energy_above_hull_meV_per_atom": 149, "magnetic_order": "none"}, "notes_on_the_results": {"notes": ["The remaining notes are on the crystal's structure and ground state.", "At its size, the gap in r²SCAN+rVV10 is typically 20 to 40% too narrow, by our tests, and can be under half the real one."]}, "run_times": {"this_property": ["r²SCAN+rVV10 single point with band energies, 6 runs (12 atoms, 80 k-points): from 9 s (bands at 2 k-points) to 29 s (bands at 320 k-points) on 16 vCPUs (AMD EPYC), summing to 1.9 min.", "BoltzTraP2, band interpolation and Boltzmann transport (12 atoms, 4 bands, 628 irreducible k-points): 8 s on 4 vCPUs (AMD EPYC).", "Together these used 31 vCPU-minutes."]}}